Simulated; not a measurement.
{"formula": "Fr2KNbTe4", "space_group": "I-42m", "property": "relaxed structure and formation energy", "method": {"name": "r²SCAN+rVV10", "program": "dft", "known_error": "On compounds with a large volume per atom in our tests, it missed measured formation enthalpies by 0.06 eV per atom and volumes by 1.7% on average."}, "notes": ["A learned potential took the relaxation's first steps, and DFT finished it. No distortion of lower symmetry was looked for, except any that an order of spins or orbitals brings, so the crystal may be unstable against one.", "The values with spin–orbit coupling rest on a further run, with no atom moved. All the others leave it out.", "The hull is built from a list of measured and predicted phases of these elements, in the same method. Most of those were relaxed by a learned potential and then loosely by DFT, which in a few left the potential's cell as it was.", "Our list of phases has no other structure of this formula, so none was compared.", "Nearly all the compounds of Fr from which the hull is built are copies of like elements' compounds, so a missing competing phase is likelier than usual.", "Francium has no stable isotope, so this crystal is radioactive.", "The gap in r²SCAN+rVV10 is typically 20 to 30% too narrow, by our tests.", "With spin–orbit coupling a gap in r²SCAN+rVV10 is usually too narrow, so it needn't be nearer the real one than the gap without."], "caution": "Some of these results are doubtful; see the notes after them.", "values": {"formation_energy_eV_per_atom": -0.938, "energy_above_hull_meV_per_atom": 5, "band_gap_eV": 1.41, "gap_is_direct": true, "least_direct_gap_eV": 1.41, "density_g_per_cm3": 4.99, "volume_Å3_per_atom": 45.24, "magnetic_order": "none", "formation_energy_with_spin_orbit_eV_per_atom": -0.937, "band_gap_with_spin_orbit_eV": 1.28, "least_direct_gap_with_spin_orbit_eV": 1.28, "dimensions_of_bonding": 3, "is_polar": false, "nearest_neighbours_Å": {"Nb–Te": 2.63, "K–Te": 3.43, "Fr–Te": 3.79}, "neighbours": {"Fr": "8 Te (4 at 3.79 and 4 at 4.38 Å) and 2 Fr at 4.21 Å", "K": "4 Te at 3.43 Å [KTe₄, with angles of 77 and 128°]", "Nb": "4 Te at 2.63 Å [NbTe₄ tetrahedron]", "Te": "1 Nb at 2.63 Å, 1 K at 3.43 Å and 4 Fr (2 at 3.79 and 2 at 4.38 Å)"}, "lowest_mixture_of_other_formulas": [{"formula": "KNb2Te4", "space_group": "Pbcm", "share_of_atoms": 0.438, "formation_energy_eV_per_atom": -0.745, "structure_is_by_analogy": true}, {"formula": "Fr2Te2", "space_group": "Pbam", "share_of_atoms": 0.375, "formation_energy_eV_per_atom": -1.03, "structure_is_by_analogy": true}, {"formula": "FrKTe", "space_group": "Pnma", "share_of_atoms": 0.188, "formation_energy_eV_per_atom": -1.231, "structure_is_by_analogy": true}], "energy_above_that_mixture_meV_per_atom": 5}, "structure": {"cell": {"a": 9.275, "c": 8.414}, "sites": [["Fr", "4c", 0, 0.5, 0], ["K", "2a", 0, 0, 0], ["Nb", "2b", 0, 0, 0.5], ["Te", "8i", 0.1631, 0.1631, 0.3181]], "relaxed_in": "r²SCAN+rVV10", "before_relaxation": {"source": "a guess, made by putting other elements into another crystal's structure, with its cell estimated from like compounds, by learned potentials and a fit to DFT's volumes", "space_group": "I-42m", "cell": {"a": 9.326, "c": 8.611}, "sites": [["Fr", "4c", 0, 0.5, 0], ["K", "2a", 0, 0, 0], ["Nb", "2b", 0, 0, 0.5], ["Te", "8i", 0.164, 0.164, 0.3205]]}}, "notes_on_the_results": {"notes": ["In a separate calculation of its elastic constants at 0 K, a strain lowered the structure's energy, so it came out mechanically unstable. These values are for it undistorted.", "The formation energy is relative to bcc Fr (a calculated form, as the solid has never been made), bcc K, bcc Nb and trigonal Te.", "The relaxed crystal is itself among the listed phases, one built by analogy with a form of Cs₂KNbTe₄.", "No moments survive from a start with parallel spins.", "The band gap is direct, at the zone-boundary point k = (1, 0, 0). Here k is in the reciprocal axes of the conventional cell."]}, "run_times": {"relaxation_and_ground_state": ["The learned potential PET-MAD, first guess at the structure, which DFT may not use (8 atoms): 9 s on 4 vCPUs (AMD EPYC).", "r²SCAN+rVV10 single point, 2 runs (8 atoms, 3×3×3 k-mesh): 32 s and 1.8 min (spin-polarised) on 4 vCPUs (Intel Xeon).", "r²SCAN+rVV10 relaxation (8 atoms, 3×3×3 k-mesh, 6 steps): 3.1 min on 4 vCPUs (Intel Xeon).", "r²SCAN+rVV10 relaxation (8 atoms, 5×5×5 k-mesh, 2 steps): 49 s on 16 vCPUs (Intel Xeon).", "r²SCAN+rVV10 single point with band energies, 2 runs (8 atoms, 3×3×3 k-mesh): 34 s (bands at 3 k-points) and 63 s (bands at 38 k-points) on 4 vCPUs (Intel Xeon).", "r²SCAN+rVV10+SOC single point with band energies, 2 runs (8 atoms, 3×3×3 k-mesh): 68 s (bands at 7 k-points) and 3.2 min (with a search for the band edges over many further k-points) on 16 vCPUs (Intel Xeon).", "Together these used 1.9 vCPU-hours."]}}